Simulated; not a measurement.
{"material": "F-43m GaAs(110) on P4₂/mnm GeO₂(110)", "family": "junctions of semiconductors and insulators", "design": {"substrate": "GeO2", "film": "GaAs", "fit": 1}, "method": "One abrupt interface between two stoichiometric slabs in vacuum, at 0 K, with the film strained to the substrate. Indices are on the axes of each space group's standard setting. Each crystal was relaxed beforehand in r²SCAN+rVV10 in VASP. The learned potential PET-MAD ranked its faces and endings, and with D3 chose the arrangement, and but for magnetic metals and some other magnets set the film's thinning and inner displacements and each slab's far face, which DFT holds as they are. r²SCAN+rVV10 in our DFT code (PAW, 480 eV, dipole correction) relaxed up to 6 Å on each side of the interface, and the same atoms of each slab alone, for up to three pairs of endings. The values are those of the pair with the highest work of separation less the cost of its two cuts, which is the potential's less what the bare slabs gain in DFT. Band edges are those of the unstrained bulk crystals in HSE06, plus any spin–orbit shift from r²SCAN in VASP, lined up by the atoms' potentials in each slab's middle, and followed to the interface along any field there.", "check_against_measurements": {"summary": "The valence offsets were compared with published measurements on 103 pairs, whatever face was measured, and the conduction offsets on 40, many of them derived from measured gaps. They were 0.91 and 0.93 eV off (root mean square). Half of the valence offsets were within 0.38 eV, but 19 missed by over 1 eV, and the worst by 3.9 eV. Sorted afterwards, those with a face that is said to be made neutral by a partly filled plane, or with a warning of a field, did no better than predicting no change, and those with a gap of over 6 eV were about 1.2 eV off. The work and the dipole are unchecked. About a fifth of the library was added after this comparison: most of its magnets, ordered alloys and semimetals, every crystal of over 24 atoms, and those with Pr, Nd or a noble gas.", "properties": {"valence offset": {"bar": "missed, with a mean error in a change of 0.92 eV, against a bar of 0.35 and 1.76 for predicting no change", "least_change_taken_as_resolved": "0.95 eV"}, "conduction offset": {"bar": "missed, with a mean error in a change of 0.70 eV, against a bar of 0.35 and 1.42 for predicting no change", "least_change_taken_as_resolved": "0.95 eV"}}}, "known_limit": "Our DFT code often warns that a k-mesh, which is shifted off Γ, lacks the crystal's symmetry. For 107 bulk crystals with that warning, the HSE06 gaps were within 0.1 eV of VASP's. Its effect on the slabs is untested.", "warnings": ["Nothing tests how far the two crystals would react in time, or whether this interface could be grown. Other faces, endings or oxygen contents can give very different values."], "substrate": {"formula": "GeO2", "space_group": "P4_2/mnm", "lattice_lengths_A": [4.4, 4.4, 2.875], "face": "(110)", "cells_in_the_ending": 1, "outer_planes_before_relaxing": "O, Ge₂O₂ at 1.2 Å, O at 2.4 Å", "on_the_relaxed_bare_face": "each element's outermost atom lies at a depth of 0.0 Å for O and 1.1 Å for Ge", "hse06_gap_eV": 3.75, "r2scan_rvv10_gap_without_spin_orbit_coupling_eV": 2.51, "spin_orbit_coupling_included": true, "bare_ionisation_energy_eV": 9.38, "bare_electron_affinity_eV": 5.63}, "film": {"formula": "GaAs", "space_group": "F-43m", "lattice_lengths_A": [5.65, 5.65, 5.65], "face": "(110)", "cells_in_the_ending": 1, "outer_planes_before_relaxing": "GaAs, GaAs at 2.0 Å", "on_the_relaxed_bare_face": "each element's outermost atom lies at a depth of 0.0 Å for As and 0.6 Å for Ga", "note": "The lattice lengths are the unstrained crystal's, and the bare levels the strained film's.", "hse06_gap_eV": 1.31, "r2scan_rvv10_gap_without_spin_orbit_coupling_eV": 1.02, "spin_orbit_coupling_included": true, "bare_ionisation_energy_eV": 5.22, "bare_electron_affinity_eV": 3.92}, "fit": "3 cells of GaAs(110) on 4 of GeO₂(110), with [001] along [001], in 71.6 Å² and 216 atoms; the film is strained by +3.8% and +1.8% in the plane and −1.1% along its normal", "values": {"valence_offset_eV": 2.6, "conduction_offset_eV": 0.16, "work_of_separation_J_per_m2": 0.64, "shortest_distance_across_A": 1.93, "interface_dipole_eV": -1.56, "alignment": "staggered (type II), with the lower conduction edge in GeO₂ and the higher valence edge in GaAs"}, "standard_errors": {}, "definitions": {"valence_offset_eV": "The film's valence edge less the substrate's.", "conduction_offset_eV": "The film's conduction edge less the substrate's.", "work_of_separation_J_per_m2": "The energy to part the interface into two relaxed slabs, with the film still strained.", "shortest_distance_across_A": "The shortest distance between an atom of the substrate and one of the film.", "interface_dipole_eV": "How far joining raises the film's levels against the substrate's, from where a common vacuum level puts them."}, "search": ["the learned potential PET-MAD, with D3's dispersion, relaxed 32 placings, and has a work of separation of 0.59 J/m² for this one", "GeO₂ ends, before relaxing and in one cell of its face, in O, Ge₂O₂ at 1.2 Å, O at 2.4 Å", "GaAs ends, before relaxing and in one cell of its face, in GaAs, GaAs at 2.0 Å"], "other_endings": [], "bonding": "shortest distance across 1.93 Å (As–O, the film's atom first); contacts within 1.17 times their covalent radii and 0.7 Å of both atoms' shortest: As–O 1.4 per nm² at 1.93 Å, Ga–O 2.8 per nm² at 1.94–2.14 Å, Ga–Ge 1.4 per nm² at 2.50 Å, As–Ge 1.4 per nm² at 2.62 Å", "structure": {"cell_A": [[5.751, 0.0, 0.0], [0.0, 12.444, 0.0], [0.0, 0.0, 56.0]], "symbols": "O Ge Ge O O O O Ge Ge O O O O Ge Ge O O O O Ge Ge O O O O Ge Ge O O O O Ge Ge O O O O Ge Ge O O O O Ge Ge O O O O Ge Ge O O O O Ge Ge O O O O Ge Ge O O O O Ge Ge O O O O Ge Ge O O O O Ge Ge O O O O Ge Ge O O O O Ge Ge O O O O Ge Ge O O O O Ge Ge O O O O Ge Ge O O O O Ge Ge O O O O Ge Ge O O O O Ge Ge O O O O Ge Ge O O O O Ge Ge O O O Ga As Ga As Ga As Ga As Ga As Ga As Ga As Ga As Ga As Ga As Ga As Ga As Ga As Ga As Ga As Ga As Ga As Ga As Ga As Ga As Ga As Ga As Ga As Ga As Ga As Ga As Ga As Ga As Ga As Ga As Ga As Ga As Ga As Ga As Ga As Ga As", "substrate_atoms": 144, "positions_from_the_learned_potential_A": [[5.75, 0.0, 7.24], [5.75, 3.11, 8.63], [1.44, 12.44, 8.32], [1.44, 1.96, 8.34], [1.44, 4.26, 8.33], [0.0, 12.44, 9.68], [5.75, 3.11, 10.43], [5.75, 12.44, 11.56], [1.44, 3.11, 11.67], [1.44, 5.0, 11.62], [1.44, 1.22, 11.61], [0.0, 3.11, 12.82], [0.0, 0.0, 13.51], [0.0, 3.11, 14.72], [1.44, 0.0, 14.72], [1.44, 1.9, 14.72], [1.44, 4.32, 14.72], [0.0, 0.0, 15.93], [0.0, 3.11, 16.62], [0.0, 0.0, 17.83], [1.44, 3.11, 17.83], [1.44, 5.01, 17.83], [1.44, 1.21, 17.83], [0.0, 3.11, 19.04], [0.0, 0.0, 19.74], [0.0, 3.1, 20.93], [1.39, 0.0, 20.92], [1.44, 1.92, 20.97], [1.44, 4.33, 20.97], [0.01, 12.44, 22.16], [0.03, 3.09, 22.9], [5.72, 0.0, 24.58], [1.42, 3.09, 24.15], [1.42, 5.04, 24.24], [1.48, 1.19, 24.26], [5.7, 3.15, 25.36], [5.75, 6.22, 7.24], [5.75, 9.33, 8.63], [1.44, 6.22, 8.32], [1.44, 8.18, 8.34], [1.44, 10.48, 8.33], [0.0, 6.22, 9.68], [5.75, 9.33, 10.43], [5.75, 6.22, 11.56], [1.44, 9.33, 11.67], [1.44, 11.22, 11.62], [1.44, 7.44, 11.61], [0.0, 9.33, 12.82], [0.0, 6.22, 13.51], [0.0, 9.33, 14.72], [1.44, 6.22, 14.72], [1.44, 8.12, 14.72], [1.44, 10.54, 14.72], [0.0, 6.22, 15.93], [0.0, 9.33, 16.62], [0.0, 6.22, 17.83], [1.44, 9.33, 17.83], [1.44, 11.23, 17.83], [1.44, 7.43, 17.83], [0.0, 9.33, 19.04], [0.0, 6.22, 19.74], [0.0, 9.34, 20.93], [1.46, 6.22, 20.9], [1.44, 8.11, 20.97], [1.44, 10.53, 20.96], [0.03, 6.22, 22.11], [0.03, 9.36, 22.9], [0.04, 6.23, 23.86], [1.42, 9.36, 24.15], [1.48, 11.26, 24.27], [1.42, 7.41, 24.24], [5.69, 9.29, 25.36], [2.87, 0.0, 7.24], [2.87, 3.11, 8.63], [4.31, 12.44, 8.32], [4.31, 1.96, 8.34], [4.31, 4.26, 8.33], [2.88, 12.44, 9.68], [2.87, 3.11, 10.43], [2.87, 12.44, 11.56], [4.31, 3.11, 11.67], [4.31, 5.0, 11.62], [4.31, 1.22, 11.61], [2.88, 3.11, 12.82], [2.88, 0.0, 13.51], [2.88, 3.11, 14.72], [4.31, 0.0, 14.72], [4.31, 1.9, 14.72], [4.31, 4.32, 14.72], [2.88, 0.0, 15.93], [2.88, 3.11, 16.62], [2.88, 0.0, 17.83], [4.31, 3.11, 17.83], [4.31, 5.01, 17.83], [4.31, 1.21, 17.83], [2.88, 3.11, 19.04], [2.88, 0.0, 19.74], [2.87, 3.12, 20.92], [4.35, 0.0, 20.94], [4.3, 1.92, 20.99], [4.31, 4.33, 20.99], [2.85, 12.44, 22.1], [2.84, 3.15, 22.92], [2.85, 0.0, 23.85], [4.32, 3.08, 24.04], [4.38, 5.02, 24.08], [4.24, 1.2, 24.1], [2.92, 3.09, 25.38], [2.87, 6.22, 7.24], [2.87, 9.33, 8.63], [4.31, 6.22, 8.32], [4.31, 8.18, 8.34], [4.31, 10.48, 8.33], [2.88, 6.22, 9.68], [2.87, 9.33, 10.43], [2.87, 6.22, 11.56], [4.31, 9.33, 11.67], [4.31, 11.22, 11.62], [4.31, 7.44, 11.61], [2.88, 9.33, 12.82], [2.88, 6.22, 13.51], [2.88, 9.33, 14.72], [4.31, 6.22, 14.72], [4.31, 8.12, 14.72], [4.31, 10.54, 14.72], [2.88, 6.22, 15.93], [2.88, 9.33, 16.62], [2.88, 6.22, 17.83], [4.31, 9.33, 17.83], [4.31, 11.23, 17.83], [4.31, 7.43, 17.83], [2.88, 9.33, 19.04], [2.88, 6.22, 19.74], [2.87, 9.33, 20.92], [4.3, 6.22, 20.92], [4.31, 8.11, 21.0], [4.3, 10.52, 20.99], [2.87, 6.22, 22.21], [2.84, 9.3, 22.92], [2.92, 6.23, 24.15], [4.32, 9.37, 24.04], [4.24, 11.25, 24.11], [4.38, 7.43, 24.07], [2.92, 9.36, 25.39], [1.66, 2.07, 48.11], [0.49, 12.44, 48.76], [4.95, 0.0, 46.65], [3.55, 2.07, 46.57], [2.05, 2.08, 44.59], [0.63, 0.0, 44.61], [4.94, 0.0, 42.62], [3.53, 2.08, 42.62], [2.06, 2.08, 40.65], [0.65, 0.0, 40.65], [4.94, 0.0, 38.67], [3.53, 2.08, 38.67], [2.06, 2.08, 36.7], [0.65, 0.0, 36.7], [4.94, 0.0, 34.72], [3.53, 2.08, 34.72], [2.06, 2.08, 32.74], [0.65, 0.0, 32.74], [4.9, 0.01, 30.82], [3.54, 2.09, 30.74], [1.92, 2.09, 28.89], [0.58, 0.0, 28.83], [4.9, 0.01, 26.87], [3.49, 2.16, 27.04], [1.66, 6.22, 48.11], [0.49, 4.14, 48.76], [4.95, 4.15, 46.65], [3.55, 6.22, 46.57], [2.05, 6.23, 44.59], [0.63, 4.15, 44.61], [4.94, 4.15, 42.62], [3.53, 6.23, 42.62], [2.06, 6.23, 40.65], [0.65, 4.15, 40.65], [4.94, 4.15, 38.67], [3.53, 6.23, 38.67], [2.06, 6.23, 36.7], [0.65, 4.15, 36.7], [4.94, 4.15, 34.72], [3.53, 6.23, 34.72], [2.06, 6.23, 32.74], [0.65, 4.15, 32.74], [4.95, 4.18, 30.78], [3.55, 6.23, 30.77], [2.22, 6.23, 28.74], [0.74, 4.22, 28.84], [4.98, 4.1, 26.99], [3.63, 6.23, 26.7], [1.66, 10.37, 48.11], [0.49, 8.29, 48.76], [4.95, 8.3, 46.65], [3.55, 10.37, 46.57], [2.05, 10.37, 44.59], [0.63, 8.3, 44.61], [4.94, 8.3, 42.62], [3.53, 10.37, 42.62], [2.06, 10.37, 40.65], [0.65, 8.3, 40.65], [4.94, 8.3, 38.67], [3.53, 10.37, 38.67], [2.06, 10.37, 36.7], [0.65, 8.3, 36.7], [4.94, 8.3, 34.72], [3.53, 10.37, 34.72], [2.06, 10.37, 32.74], [0.65, 8.3, 32.74], [4.94, 8.27, 30.78], [3.54, 10.37, 30.75], [1.92, 10.36, 28.89], [0.73, 8.23, 28.85], [4.98, 8.36, 27.0], [3.48, 10.3, 27.03]], "relaxed_positions_A": [[5.75, 0.0, 7.24], [5.75, 3.11, 8.63], [1.44, 12.44, 8.32], [1.44, 1.96, 8.34], [1.44, 4.26, 8.33], [0.0, 12.44, 9.68], [5.75, 3.11, 10.43], [5.75, 12.44, 11.56], [1.44, 3.11, 11.67], [1.44, 5.0, 11.62], [1.44, 1.22, 11.61], [0.0, 3.11, 12.82], [0.0, 0.0, 13.51], [0.0, 3.11, 14.72], [1.44, 0.0, 14.72], [1.44, 1.9, 14.72], [1.44, 4.32, 14.72], [0.0, 0.0, 15.93], [0.0, 3.11, 16.62], [0.0, 0.0, 17.83], [1.44, 3.11, 17.83], [1.44, 5.01, 17.83], [1.44, 1.21, 17.83], [0.0, 3.11, 19.04], [0.0, 0.0, 19.74], [0.0, 3.1, 20.96], [1.4, -0.0, 20.95], [1.44, 1.92, 20.96], [1.44, 4.32, 20.96], [0.0, 12.46, 22.15], [0.04, 3.1, 22.91], [5.75, -0.0, 24.7], [1.43, 3.11, 24.2], [1.43, 5.04, 24.26], [1.49, 1.22, 24.31], [5.73, 3.21, 25.4], [5.75, 6.22, 7.24], [5.75, 9.33, 8.63], [1.44, 6.22, 8.32], [1.44, 8.18, 8.34], [1.44, 10.48, 8.33], [0.0, 6.22, 9.68], [5.75, 9.33, 10.43], [5.75, 6.22, 11.56], [1.44, 9.33, 11.67], [1.44, 11.22, 11.62], [1.44, 7.44, 11.61], [0.0, 9.33, 12.82], [0.0, 6.22, 13.51], [0.0, 9.33, 14.72], [1.44, 6.22, 14.72], [1.44, 8.12, 14.72], [1.44, 10.54, 14.72], [0.0, 6.22, 15.93], [0.0, 9.33, 16.62], [0.0, 6.22, 17.83], [1.44, 9.33, 17.83], [1.44, 11.23, 17.83], [1.44, 7.43, 17.83], [0.0, 9.33, 19.04], [0.0, 6.22, 19.74], [-0.0, 9.35, 20.96], [1.46, 6.23, 20.92], [1.42, 8.11, 20.95], [1.43, 10.54, 20.92], [0.02, 6.18, 22.09], [0.02, 9.37, 22.87], [0.01, 6.2, 23.85], [1.42, 9.35, 24.14], [1.45, 11.27, 24.21], [1.36, 7.4, 24.16], [5.66, 9.34, 25.31], [2.87, 0.0, 7.24], [2.87, 3.11, 8.63], [4.31, 12.44, 8.32], [4.31, 1.96, 8.34], [4.31, 4.26, 8.33], [2.88, 12.44, 9.68], [2.87, 3.11, 10.43], [2.87, 12.44, 11.56], [4.31, 3.11, 11.67], [4.31, 5.0, 11.62], [4.31, 1.22, 11.61], [2.88, 3.11, 12.82], [2.88, 0.0, 13.51], [2.88, 3.11, 14.72], [4.31, 0.0, 14.72], [4.31, 1.9, 14.72], [4.31, 4.32, 14.72], [2.88, 0.0, 15.93], [2.88, 3.11, 16.62], [2.88, 0.0, 17.83], [4.31, 3.11, 17.83], [4.31, 5.01, 17.83], [4.31, 1.21, 17.83], [2.88, 3.11, 19.04], [2.88, 0.0, 19.74], [2.87, 3.12, 20.96], [4.35, -0.01, 20.96], [4.3, 1.92, 20.99], [4.31, 4.33, 20.98], [2.86, 12.47, 22.13], [2.86, 3.13, 22.96], [2.87, 0.0, 23.91], [4.35, 3.09, 24.09], [4.36, 5.03, 24.13], [4.27, 1.22, 24.2], [2.95, 3.14, 25.43], [2.87, 6.22, 7.24], [2.87, 9.33, 8.63], [4.31, 6.22, 8.32], [4.31, 8.18, 8.34], [4.31, 10.48, 8.33], [2.88, 6.22, 9.68], [2.87, 9.33, 10.43], [2.87, 6.22, 11.56], [4.31, 9.33, 11.67], [4.31, 11.22, 11.62], [4.31, 7.44, 11.61], [2.88, 9.33, 12.82], [2.88, 6.22, 13.51], [2.88, 9.33, 14.72], [4.31, 6.22, 14.72], [4.31, 8.12, 14.72], [4.31, 10.54, 14.72], [2.88, 6.22, 15.93], [2.88, 9.33, 16.62], [2.88, 6.22, 17.83], [4.31, 9.33, 17.83], [4.31, 11.23, 17.83], [4.31, 7.43, 17.83], [2.88, 9.33, 19.04], [2.88, 6.22, 19.74], [2.86, 9.34, 20.94], [4.29, 6.23, 20.94], [4.31, 8.12, 20.96], [4.31, 10.54, 20.94], [2.87, 6.23, 22.2], [2.84, 9.37, 22.81], [2.9, 6.3, 24.24], [4.27, 9.36, 24.02], [4.28, 11.27, 24.11], [4.39, 7.42, 23.98], [2.88, 9.15, 25.18], [1.72, 2.47, 48.21], [0.55, 12.84, 48.86], [5.01, 0.4, 46.75], [3.6, 2.47, 46.68], [2.11, 2.48, 44.69], [0.69, 0.4, 44.71], [5.0, 0.4, 42.73], [3.59, 2.48, 42.73], [2.12, 2.48, 40.75], [0.71, 0.4, 40.75], [5.0, 0.4, 38.78], [3.59, 2.48, 38.77], [2.12, 2.48, 36.8], [0.71, 0.4, 36.8], [5.0, 0.4, 34.82], [3.59, 2.48, 34.82], [2.12, 2.48, 32.85], [0.71, 0.4, 32.85], [4.95, 0.42, 30.91], [3.61, 2.52, 30.86], [2.0, 2.51, 29.0], [0.7, 0.44, 29.0], [4.99, 0.27, 27.07], [3.57, 2.45, 27.12], [1.72, 6.62, 48.21], [0.55, 4.54, 48.86], [5.01, 4.55, 46.75], [3.6, 6.62, 46.68], [2.11, 6.62, 44.69], [0.69, 4.55, 44.71], [5.0, 4.55, 42.73], [3.59, 6.62, 42.73], [2.12, 6.62, 40.75], [0.71, 4.55, 40.75], [5.0, 4.55, 38.78], [3.59, 6.62, 38.77], [2.12, 6.62, 36.8], [0.71, 4.55, 36.8], [5.0, 4.55, 34.82], [3.59, 6.62, 34.82], [2.12, 6.62, 32.85], [0.71, 4.55, 32.85], [4.99, 4.61, 30.87], [3.57, 6.66, 30.83], [2.2, 6.67, 28.76], [0.77, 4.62, 28.9], [5.01, 4.41, 27.02], [3.67, 6.57, 26.73], [1.72, 10.77, 48.21], [0.55, 8.69, 48.86], [5.01, 8.7, 46.75], [3.6, 10.77, 46.68], [2.11, 10.77, 44.69], [0.69, 8.7, 44.71], [5.0, 8.7, 42.73], [3.59, 10.77, 42.73], [2.12, 10.77, 40.75], [0.71, 8.7, 40.75], [5.0, 8.7, 38.78], [3.59, 10.77, 38.77], [2.12, 10.77, 36.8], [0.71, 8.7, 36.8], [5.0, 8.7, 34.82], [3.59, 10.77, 34.82], [2.12, 10.77, 32.85], [0.71, 8.7, 32.85], [5.04, 8.68, 30.84], [3.62, 10.76, 30.95], [2.13, 10.83, 29.03], [0.75, 8.74, 28.84], [4.82, 8.96, 27.01], [3.39, 10.98, 27.06]], "largest_force_eV_per_A": 0.215}, "run_times": ["structure search with the learned potential PET-MAD and D3 (216 atoms): 777 s on 16 vCPUs (AMD EPYC).", "r²SCAN+rVV10 potentials and edges of a bulk crystal in our DFT code, 2 runs (2 to 6 atoms): 4 to 9 s each on 16 vCPUs (AMD EPYC, Intel Xeon).", "HSE06 band edges of a bulk crystal in our DFT code, 2 runs (2 to 6 atoms): 5 to 11 s each on 16 vCPUs (AMD EPYC, Intel Xeon).", "r²SCAN+rVV10 relaxation of a slab in our DFT code, 3 runs (72 to 216 atoms): 96 to 3,090 s each on 16 vCPUs (AMD EPYC).", "r²SCAN+rVV10 single point of a slab in our DFT code, 3 runs (72 to 216 atoms): 61 to 347 s each on 16 vCPUs (AMD EPYC, Intel Xeon)."]}